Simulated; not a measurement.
{"series": "On surfaces of Al₂O₃ that end in a halide, a metal atom takes 2 py", "what_changes": "the face or the site", "about": "These values are gathered from the members' own records, and the series may have further members that aren't given here. A pair of members is compared in the methods that have both. The methods disagree on it if two put it in opposite orders, each by more than any stated margin, and it's otherwise too close to tell if one is within that margin. Signs are counted likewise. A percentage is null where the mean size is within the margin. Agreement between methods doesn't show that they're right.", "quantities": [{"quantity": "the energy to take up the last ligand, in eV", "methods_and_checks": ["A model of a step in thermal atomic layer etching. Materials and reagents are varied systematically, so this pair needn't be a known or workable etch. Each value is the energy of its equation's right side less the left, so a large positive one is a very unfavourable step. What isn't in square brackets is a gas. Each gas is the one written molecule, though some would condense or form dimers, as those of Al and Ga do strongly. Plane-wave PAW DFT, with no zero-point terms. Learned potentials proposed the structures, r²SCAN+rVV10 converged them, and any other method is a single point on those. RPBE has no dispersion term, so can put a state that dispersion binds, as it does a large adsorbed molecule, far too high. This sort of step hasn't been checked against measurements on surfaces. With two or more ligands on the atom, one search alone can miss a far lower form. "], "members": [{"member": "amorphous Al₂O₃ with 7.2 F per nm²", "note": "[Al with 1 py] + pyridine → [Al with 2 py]. With 1 py, 1 of the surface's own F has gone to a new site, and that state's energy includes this, on which the methods can differ much. With 2 py, 1 of the surface's own F has gone to a new site, and that state's energy includes this, on which the methods can differ much. py is pyridine. By a learned potential, the surface with 2 py on its Al atom is metastable by about 0.5 eV. The whole face can rebuild to a lower form. Its own record lists a doubt.", "r²SCAN+rVV10": -0.77, "HSE06-D3(BJ)": -0.74, "rev-vdW-DF2": -0.7, "RPBE": 0.21, "ωB97M-V": -0.81}, {"member": "fluorinated α-Al₂O₃(0001), with 10.2 F per nm²", "note": "[Al with 1 py] + pyridine → [Al with 2 py]. It starts from a rebuilt surface, 0.97 eV below the prepared one in r²SCAN+rVV10, in which the Al atom has moved 5.5 Å and has 3 F and 3 O as neighbours. With 1 py, 1 of the surface's own F has gone to a new site, and that state's energy includes this, on which the methods can differ much. py is pyridine. By a learned potential, the surface with 2 py on its Al atom is metastable by about 0.7 eV. Its own record lists a doubt.", "r²SCAN+rVV10": -0.84, "HSE06-D3(BJ)": -0.86, "rev-vdW-DF2": -0.7, "RPBE": 0.43, "ωB97M-V": -0.89}, {"member": "fluorinated α-Al₂O₃(0001), with 15.3 F per nm²", "note": "One of its states wasn't found as a sound minimum, though it may have one."}], "agreement": {"margin": 0.03, "all methods but RPBE": {"on_each_member's_sign": {"agree": 2, "disagree": 0}, "on_each_pair's_order": {"agree": 0, "disagree": 0, "too_close_to_tell": 1}}, "all methods": {"on_each_member's_sign": {"agree": 0, "disagree": 2}, "on_each_pair's_order": {"agree": 0, "disagree": 1}}, "HSE06-D3(BJ) against r²SCAN+rVV10": {"on_each_member's_sign": {"agree": 2, "disagree": 0}, "on_each_pair's_order": {"agree": 1, "disagree": 0}, "mean_difference": 0.005, "mean_absolute_difference_as_percent_of_the_mean_size": 3.1, "mean_absolute_difference_in_changes_between_members_as_percent_of_their_mean_size": 71.4}, "rev-vdW-DF2 against r²SCAN+rVV10": {"on_each_member's_sign": {"agree": 2, "disagree": 0}, "on_each_pair's_order": {"agree": 0, "disagree": 0, "too_close_to_tell": 1}, "mean_difference": 0.105, "mean_absolute_difference_as_percent_of_the_mean_size": 13.0, "mean_absolute_difference_in_changes_between_members_as_percent_of_their_mean_size": 100.0}, "ωB97M-V against r²SCAN+rVV10": {"on_each_member's_sign": {"agree": 2, "disagree": 0}, "on_each_pair's_order": {"agree": 1, "disagree": 0}, "mean_difference": -0.045, "mean_absolute_difference_as_percent_of_the_mean_size": 5.6, "mean_absolute_difference_in_changes_between_members_as_percent_of_their_mean_size": 14.3}, "RPBE against r²SCAN+rVV10": {"on_each_member's_sign": {"agree": 0, "disagree": 2}, "on_each_pair's_order": {"agree": 0, "disagree": 1}, "mean_difference": 1.12, "mean_absolute_difference_as_percent_of_the_mean_size": 139.8, "mean_absolute_difference_in_changes_between_members_as_percent_of_their_mean_size": 414.3}}}, {"quantity": "the energy for the atom to leave with its ligands, in eV", "methods_and_checks": ["A model of a step in thermal atomic layer etching. Materials and reagents are varied systematically, so this pair needn't be a known or workable etch. Each value is the energy of its equation's right side less the left, so a large positive one is a very unfavourable step. What isn't in square brackets is a gas. Each gas is the one written molecule, though some would condense or form dimers, as those of Al and Ga do strongly. Plane-wave PAW DFT, with no zero-point terms. Learned potentials proposed the structures, r²SCAN+rVV10 converged them, and any other method is a single point on those. RPBE has no dispersion term, so can put a state that dispersion binds, as it does a large adsorbed molecule, far too high. This sort of step hasn't been checked against measurements on surfaces. With two or more ligands on the atom, one search alone can miss a far lower form. "], "members": [{"member": "amorphous Al₂O₃ with 7.2 F per nm²", "note": "[Al with 2 py] → [vacancy] + AlF₃(py)₂. With 2 py, 1 of the surface's own F has gone to a new site, and that state's energy includes this, on which the methods can differ much. By a learned potential, the surface with 2 py on its Al atom is metastable by about 0.5 eV. The whole face can rebuild to a lower form. Its own record lists a doubt.", "r²SCAN+rVV10": 3.13, "HSE06-D3(BJ)": 3.16, "rev-vdW-DF2": 2.65, "RPBE": 0.57, "ωB97M-V": 3.14}, {"member": "fluorinated α-Al₂O₃(0001), with 10.2 F per nm²", "note": "[Al with 2 py] → [vacancy] + AlF₃(py)₂. It starts from a rebuilt surface, 0.97 eV below the prepared one in r²SCAN+rVV10, in which the Al atom has moved 5.5 Å and has 3 F and 3 O as neighbours. By a learned potential, the surface with 2 py on its Al atom is metastable by about 0.7 eV. Its own record lists a doubt.", "r²SCAN+rVV10": 4.59, "HSE06-D3(BJ)": 4.65, "rev-vdW-DF2": 4.05, "RPBE": 1.85, "ωB97M-V": 4.59}, {"member": "fluorinated α-Al₂O₃(0001), with 15.3 F per nm²", "note": "One of its states wasn't found as a sound minimum, though it may have one."}], "agreement": {"margin": 0.03, "all methods but RPBE": {"on_each_member's_sign": {"agree": 2, "disagree": 0}, "on_each_pair's_order": {"agree": 1, "disagree": 0}}, "all methods": {"on_each_member's_sign": {"agree": 2, "disagree": 0}, "on_each_pair's_order": {"agree": 1, "disagree": 0}}, "HSE06-D3(BJ) against r²SCAN+rVV10": {"on_each_member's_sign": {"agree": 2, "disagree": 0}, "on_each_pair's_order": {"agree": 1, "disagree": 0}, "mean_difference": 0.045, "mean_absolute_difference_as_percent_of_the_mean_size": 1.2, "mean_absolute_difference_in_changes_between_members_as_percent_of_their_mean_size": 2.1}, "rev-vdW-DF2 against r²SCAN+rVV10": {"on_each_member's_sign": {"agree": 2, "disagree": 0}, "on_each_pair's_order": {"agree": 1, "disagree": 0}, "mean_difference": -0.51, "mean_absolute_difference_as_percent_of_the_mean_size": 13.2, "mean_absolute_difference_in_changes_between_members_as_percent_of_their_mean_size": 4.1}, "ωB97M-V against r²SCAN+rVV10": {"on_each_member's_sign": {"agree": 2, "disagree": 0}, "on_each_pair's_order": {"agree": 1, "disagree": 0}, "mean_difference": 0.005, "mean_absolute_difference_as_percent_of_the_mean_size": 0.1, "mean_absolute_difference_in_changes_between_members_as_percent_of_their_mean_size": 0.7}, "RPBE against r²SCAN+rVV10": {"on_each_member's_sign": {"agree": 2, "disagree": 0}, "on_each_pair's_order": {"agree": 1, "disagree": 0}, "mean_difference": -2.65, "mean_absolute_difference_as_percent_of_the_mean_size": 68.7, "mean_absolute_difference_in_changes_between_members_as_percent_of_their_mean_size": 12.3}}}, {"quantity": "the energy of the whole removal from this site, in eV", "methods_and_checks": ["A model of a step in thermal atomic layer etching. Materials and reagents are varied systematically, so this pair needn't be a known or workable etch. Each value is the energy of its equation's right side less the left, so a large positive one is a very unfavourable step. What isn't in square brackets is a gas. Each gas is the one written molecule, though some would condense or form dimers, as those of Al and Ga do strongly. Plane-wave PAW DFT, with no zero-point terms. Learned potentials proposed the structures, r²SCAN+rVV10 converged them, and any other method is a single point on those. RPBE has no dispersion term, so can put a state that dispersion binds, as it does a large adsorbed molecule, far too high. This sort of step hasn't been checked against measurements on surfaces. With two or more ligands on the atom, one search alone can miss a far lower form. "], "members": [{"member": "amorphous Al₂O₃ with 7.2 F per nm²", "note": "[surface] + 2 pyridine → [vacancy] + AlF₃(py)₂. The whole face can rebuild to a lower form. Its own record lists a doubt.", "r²SCAN+rVV10": 0.42, "HSE06-D3(BJ)": 0.48, "rev-vdW-DF2": 0.16, "RPBE": -0.18, "ωB97M-V": 0.38}, {"member": "fluorinated α-Al₂O₃(0001), with 10.2 F per nm²", "note": "[surface] + 2 pyridine → [vacancy] + AlF₃(py)₂. It starts from a rebuilt surface, 0.97 eV below the prepared one in r²SCAN+rVV10, in which the Al atom has moved 5.5 Å and has 3 F and 3 O as neighbours. Its own record lists a doubt.", "r²SCAN+rVV10": 1.55, "HSE06-D3(BJ)": 1.55, "rev-vdW-DF2": 1.29, "RPBE": 0.93, "ωB97M-V": 1.53}, {"member": "fluorinated α-Al₂O₃(0001), with 15.3 F per nm²", "note": "[surface] + 2 pyridine → [vacancy] + AlF₃(py)₂. Its own record lists a doubt.", "r²SCAN+rVV10": 1.95, "HSE06-D3(BJ)": 1.87, "rev-vdW-DF2": 1.41, "RPBE": 0.51, "ωB97M-V": 1.89}], "agreement": {"margin": 0.03, "all methods but RPBE": {"on_each_member's_sign": {"agree": 3, "disagree": 0}, "on_each_pair's_order": {"agree": 3, "disagree": 0}}, "all methods": {"on_each_member's_sign": {"agree": 2, "disagree": 1}, "on_each_pair's_order": {"agree": 2, "disagree": 1}}, "HSE06-D3(BJ) against r²SCAN+rVV10": {"on_each_member's_sign": {"agree": 3, "disagree": 0}, "on_each_pair's_order": {"agree": 3, "disagree": 0}, "mean_difference": -0.00667, "mean_absolute_difference_as_percent_of_the_mean_size": 3.6, "mean_absolute_difference_in_changes_between_members_as_percent_of_their_mean_size": 9.2}, "rev-vdW-DF2 against r²SCAN+rVV10": {"on_each_member's_sign": {"agree": 3, "disagree": 0}, "on_each_pair's_order": {"agree": 3, "disagree": 0}, "mean_difference": -0.353, "mean_absolute_difference_as_percent_of_the_mean_size": 27.0, "mean_absolute_difference_in_changes_between_members_as_percent_of_their_mean_size": 18.3}, "ωB97M-V against r²SCAN+rVV10": {"on_each_member's_sign": {"agree": 3, "disagree": 0}, "on_each_pair's_order": {"agree": 3, "disagree": 0}, "mean_difference": -0.04, "mean_absolute_difference_as_percent_of_the_mean_size": 3.1, "mean_absolute_difference_in_changes_between_members_as_percent_of_their_mean_size": 2.6}, "RPBE against r²SCAN+rVV10": {"on_each_member's_sign": {"agree": 2, "disagree": 1}, "on_each_pair's_order": {"agree": 2, "disagree": 1}, "mean_difference": -0.887, "mean_absolute_difference_as_percent_of_the_mean_size": 67.9, "mean_absolute_difference_in_changes_between_members_as_percent_of_their_mean_size": 54.9}}}]}